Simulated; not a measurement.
{"material": "Ia-3 Sc₂O₃(110) on Pn-3m Ag₂O(110)", "family": "junctions of semiconductors and insulators", "design": {"substrate": "Ag2O", "film": "Sc2O3", "fit": 1}, "method": "One abrupt interface between two stoichiometric slabs in vacuum, at 0 K, with the film strained to the substrate. Indices are on the axes of each space group's standard setting. Each crystal was relaxed beforehand in r²SCAN+rVV10 in VASP. The learned potential PET-MAD ranked its faces and endings, and with D3 chose the arrangement, and but for magnetic metals and some other magnets set the film's thinning and inner displacements and each slab's far face, which DFT holds as they are. r²SCAN+rVV10 in our DFT code (PAW, 480 eV, dipole correction) relaxed up to 6 Å on each side of the interface, and the same atoms of each slab alone, for up to three pairs of endings. The values are those of the pair with the highest work of separation less the cost of its two cuts, which is the potential's less what the bare slabs gain in DFT. Band edges are those of the unstrained bulk crystals in HSE06, plus any spin–orbit shift from r²SCAN in VASP, lined up by the atoms' potentials in each slab's middle, and followed to the interface along any field there.", "check_against_measurements": {"summary": "The valence offsets were compared with published measurements on 103 pairs, whatever face was measured, and the conduction offsets on 40, many of them derived from measured gaps. They were 0.91 and 0.93 eV off (root mean square). Half of the valence offsets were within 0.38 eV, but 19 missed by over 1 eV, and the worst by 3.9 eV. Sorted afterwards, those with a face that is said to be made neutral by a partly filled plane, or with a warning of a field, did no better than predicting no change, and those with a gap of over 6 eV were about 1.2 eV off. The work and the dipole are unchecked. About a fifth of the library was added after this comparison: most of its magnets, ordered alloys and semimetals, every crystal of over 24 atoms, and those with Pr, Nd or a noble gas.", "properties": {"valence offset": {"bar": "missed, with a mean error in a change of 0.92 eV, against a bar of 0.35 and 1.76 for predicting no change", "least_change_taken_as_resolved": "0.95 eV"}, "conduction offset": {"bar": "missed, with a mean error in a change of 0.70 eV, against a bar of 0.35 and 1.42 for predicting no change", "least_change_taken_as_resolved": "0.95 eV"}}}, "warnings": ["Only those faces of Sc₂O₃ that have small cells were tried, so it may have one of lower energy.", "Nothing tests how far the two crystals would react in time, or whether this interface could be grown. Other faces, endings or oxygen contents can give very different values."], "caution": "Some of these results are doubtful; see the notes after them.", "substrate": {"formula": "Ag2O", "space_group": "Pn-3m", "lattice_lengths_A": [4.729, 4.729, 4.729], "face": "(110)", "cells_in_the_ending": 1, "outer_planes_before_relaxing": "Ag, Ag₂O₂ at 1.7 Å (the cut goes through a plane of Ag₂, and leaves it partly filled, with Ag)", "on_the_relaxed_bare_face": "each element's outermost atom lies at a depth of 0.0 Å for O and 0.3 Å for Ag", "hse06_gap_eV": 1.03, "r2scan_rvv10_gap_without_spin_orbit_coupling_eV": 0.24, "spin_orbit_coupling_included": true, "bare_ionisation_energy_eV": 5.77, "bare_electron_affinity_eV": 4.74}, "film": {"formula": "Sc2O3", "space_group": "Ia-3", "lattice_lengths_A": [9.841, 9.841, 9.841], "face": "(110)", "cells_in_the_ending": 1, "outer_planes_before_relaxing": "Sc₃O₃, ScO₃ at 0.4 Å, ScO₃ at 1.8 Å, Sc₃O₂ at 2.1 Å", "on_the_relaxed_bare_face": "each element's outermost atom lies at a depth of 0.0 Å for O and 0.1 Å for Sc", "note": "The lattice lengths are the unstrained crystal's, and the bare levels the strained film's.", "hse06_gap_eV": 5.69, "r2scan_rvv10_gap_without_spin_orbit_coupling_eV": 4.42, "spin_orbit_coupling_included": false, "bare_ionisation_energy_eV": 6.45, "bare_electron_affinity_eV": 0.77}, "fit": "1 cell of Sc₂O₃(110) on 2 of Ag₂O(110), with [1-11] along [1-11], in 63.2 Å² and 204 atoms; the film is strained by −3.9% and −3.9% in the plane and +3.6% along its normal", "values": {"valence_offset_eV": -1.27, "conduction_offset_eV": 3.39, "work_of_separation_J_per_m2": 1.43, "shortest_distance_across_A": 2.05, "interface_dipole_eV": -0.58, "alignment": "straddling (type I), with the lower conduction edge in Ag₂O and the higher valence edge in Ag₂O"}, "standard_errors": {}, "definitions": {"valence_offset_eV": "The film's valence edge less the substrate's.", "conduction_offset_eV": "The film's conduction edge less the substrate's.", "work_of_separation_J_per_m2": "The energy to part the interface into two relaxed slabs, with the film still strained.", "shortest_distance_across_A": "The shortest distance between an atom of the substrate and one of the film.", "interface_dipole_eV": "How far joining raises the film's levels against the substrate's, from where a common vacuum level puts them."}, "search": ["the learned potential PET-MAD, with D3's dispersion, relaxed 32 placings of 2 pairs of endings, and has a work of separation of 1.46 J/m² for this one", "Ag₂O ends, before relaxing and in one cell of its face, in Ag, Ag₂O₂ at 1.7 Å (the cut goes through a plane of Ag₂, and leaves it partly filled, with Ag)", "Sc₂O₃ ends, before relaxing and in one cell of its face, in Sc₃O₃, ScO₃ at 0.4 Å, ScO₃ at 1.8 Å, Sc₃O₂ at 2.1 Å"], "other_endings": ["in the same DFT with Sc₂O₃ ending in ScO₃, Sc₃O₂ at 0.4 Å, O at 0.6 Å, Sc₃O₃ at 2.0 Å, which ranks 0.15 J/m² behind: valence offset −0.92 eV, conduction offset +3.74 eV, dipole +0.00 eV and work of separation 1.28 J/m², with a bare ionisation energy of 6.68 eV for Sc₂O₃ and Sc–O nearest across (its joined cell's furthest atom, of Ag, moved 1.97 Å; less sure, for a rearranged joined cell and a rearranged bare slab)"], "bonding": "shortest distance across 2.05 Å (Sc–O, the film's atom first); contacts within 1.17 times their covalent radii and 0.7 Å of both atoms' shortest: Sc–O 4.7 per nm² at 2.05–2.16 Å, O–Ag 6.3 per nm² at 2.10–2.39 Å", "structure": {"cell_A": [[4.729, 6.687, 0.0], [-4.729, 6.687, 0.0], [0.0, 0.0, 57.6]], "symbols": "Ag Ag Ag O O Ag Ag Ag Ag O O Ag Ag Ag Ag O O Ag Ag Ag Ag O O Ag Ag Ag Ag O O Ag Ag Ag Ag O O Ag Ag Ag Ag O O Ag Ag Ag Ag O O Ag Ag Ag Ag O O Ag Ag Ag Ag O O Ag Ag Ag Ag O O Ag Ag Ag Ag O O Ag Ag Ag Ag O O Ag Ag Ag Ag O O Ag O Sc O O Sc Sc O Sc O O Sc O O O Sc Sc O O O Sc O Sc O O Sc Sc O Sc O O Sc O O O Sc Sc O O O Sc O Sc O O Sc Sc O Sc O O Sc O O O Sc Sc O O O Sc O Sc O O Sc Sc O Sc O O Sc O O O Sc Sc O O O Sc O Sc O O Sc Sc O Sc O O Sc O O O Sc Sc O O O Sc O Sc O O Sc Sc O Sc O O Sc O O O Sc Sc O O O Sc", "substrate_atoms": 84, "positions_from_the_learned_potential_A": [[-2.58, 6.7, 7.19], [-0.88, 8.52, 8.13], [-0.87, 11.57, 8.12], [-4.64, 6.7, 7.86], [-2.2, 10.05, 7.94], [1.35, 3.36, 9.6], [-3.72, 6.69, 9.77], [-1.14, 11.71, 11.31], [-1.14, 8.37, 11.31], [0.09, 3.36, 11.25], [-2.35, 6.7, 11.33], [-3.55, 6.69, 12.99], [1.18, 3.34, 12.99], [-1.18, 8.36, 14.66], [3.55, 5.02, 14.66], [0.0, 0.0, 14.66], [2.36, 3.34, 14.66], [1.18, 3.34, 16.33], [-3.55, 6.69, 16.33], [3.55, 5.02, 18.0], [-1.18, 8.36, 18.0], [0.0, 3.34, 18.0], [-2.36, 6.69, 18.0], [-3.55, 6.69, 19.67], [1.18, 3.34, 19.67], [-1.18, 8.36, 21.35], [3.55, 5.02, 21.35], [0.0, 0.0, 21.35], [2.36, 3.34, 21.35], [1.18, 3.34, 23.02], [-3.55, 6.69, 23.02], [3.55, 5.02, 24.45], [-1.16, 8.3, 24.56], [-0.09, 3.36, 24.67], [-2.47, 6.7, 24.8], [-3.61, 6.86, 26.55], [1.43, 3.17, 26.04], [-0.32, 8.01, 27.38], [-0.8, 11.63, 27.3], [4.48, 6.82, 28.12], [-1.68, 9.69, 27.28], [1.8, 4.73, 29.05], [2.15, 6.7, 7.19], [-0.88, 1.83, 8.13], [-0.87, 4.88, 8.12], [0.09, 6.7, 7.86], [-2.2, 3.36, 7.94], [1.35, 10.05, 9.6], [1.01, 6.69, 9.77], [-1.14, 5.02, 11.31], [-1.14, 1.69, 11.31], [0.09, 10.04, 11.25], [2.38, 6.7, 11.33], [1.18, 6.69, 12.99], [1.18, 10.03, 12.99], [3.55, 8.36, 14.66], [-1.18, 5.02, 14.66], [0.0, 6.69, 14.66], [-2.36, 3.34, 14.66], [1.18, 10.03, 16.33], [1.18, 6.69, 16.33], [-1.18, 5.02, 18.0], [3.55, 8.36, 18.0], [-0.0, 10.03, 18.0], [2.36, 6.69, 18.0], [1.18, 6.69, 19.67], [1.18, 10.03, 19.67], [-1.18, 1.67, 21.35], [-1.18, 5.02, 21.35], [0.0, 6.69, 21.35], [-2.36, 3.34, 21.35], [1.18, 10.03, 23.02], [1.18, 6.69, 23.02], [-1.27, 5.04, 24.78], [3.42, 8.38, 24.77], [-0.01, 10.01, 24.64], [2.3, 6.65, 24.74], [1.29, 6.06, 26.49], [1.49, 10.16, 26.2], [2.87, 8.29, 27.98], [-1.81, 4.84, 28.19], [0.19, 6.09, 28.32], [1.34, 9.78, 28.35], [-2.69, 8.57, 28.75], [-3.29, 6.4, 50.41], [2.59, 8.44, 50.2], [1.23, 9.91, 50.33], [1.98, 3.0, 50.27], [2.54, 4.81, 49.96], [-2.11, 4.85, 50.01], [3.38, 6.6, 50.26], [-2.1, 7.89, 49.8], [-0.7, 6.34, 49.85], [-0.86, 3.16, 49.83], [0.21, 12.99, 48.79], [1.27, 5.01, 48.46], [1.78, 8.05, 48.43], [-0.89, 11.24, 48.47], [0.6, 9.84, 48.35], [0.54, 3.11, 48.39], [-0.88, 8.47, 48.16], [-2.98, 4.91, 48.19], [-3.45, 7.92, 48.22], [0.2, 6.7, 48.06], [-0.88, 3.09, 46.89], [2.66, 5.03, 46.77], [4.04, 6.63, 46.8], [-1.21, 6.33, 46.6], [2.62, 8.15, 46.52], [-2.13, 8.16, 46.52], [1.69, 3.29, 46.48], [-2.17, 4.59, 46.27], [1.19, 9.69, 46.3], [1.38, 6.52, 46.2], [0.25, 2.92, 45.02], [-0.8, 8.38, 44.91], [-1.28, 11.4, 44.89], [-3.35, 7.84, 44.87], [-0.12, 13.17, 44.75], [-0.05, 6.48, 44.75], [-3.35, 5.12, 44.63], [3.45, 8.24, 44.61], [-0.8, 4.59, 44.59], [0.25, 10.04, 44.48], [1.38, 6.43, 43.28], [-2.16, 8.36, 43.22], [1.19, 3.27, 43.19], [1.7, 9.67, 43.01], [-2.11, 4.81, 42.95], [2.61, 4.81, 42.95], [-1.2, 6.63, 42.88], [2.66, 7.94, 42.68], [4.04, 6.34, 42.71], [-0.89, 9.87, 42.61], [0.24, 6.26, 41.42], [-3.43, 5.03, 41.3], [-2.95, 8.07, 41.28], [-0.88, 4.5, 41.27], [0.63, 3.14, 41.14], [0.55, 9.82, 41.14], [-0.88, 1.77, 41.02], [1.78, 4.9, 41.01], [1.3, 7.93, 40.99], [-4.48, 6.7, 40.87], [-0.88, 9.77, 39.68], [-2.07, 5.02, 39.61], [-0.7, 6.62, 39.58], [3.53, 6.33, 39.41], [-2.11, 8.15, 39.34], [2.61, 8.16, 39.34], [1.69, 9.98, 39.28], [2.57, 4.6, 39.07], [1.19, 3.0, 39.1], [-3.35, 6.53, 39.01], [0.25, 9.61, 37.81], [-0.8, 1.69, 37.7], [-1.28, 4.72, 37.68], [1.38, 7.84, 37.66], [-0.12, 6.48, 37.54], [-0.05, 13.17, 37.54], [1.38, 5.12, 37.42], [-1.28, 8.24, 37.4], [-0.8, 11.28, 37.38], [0.25, 3.35, 37.27], [-3.34, 6.43, 36.07], [2.57, 8.36, 36.01], [1.19, 9.96, 35.98], [1.7, 2.99, 35.8], [2.61, 4.81, 35.74], [-2.12, 4.81, 35.74], [3.53, 6.63, 35.67], [-2.07, 7.94, 35.47], [-0.69, 6.34, 35.5], [-0.89, 3.19, 35.4], [0.25, 12.95, 34.19], [1.31, 5.04, 34.1], [1.74, 8.03, 34.11], [-0.88, 11.18, 34.07], [0.62, 9.82, 33.95], [0.58, 3.13, 33.97], [-0.88, 8.46, 33.83], [-2.95, 4.9, 33.82], [-3.42, 7.93, 33.79], [0.23, 6.69, 33.69], [-0.94, 3.05, 32.58], [2.69, 5.0, 32.4], [4.02, 6.6, 32.39], [-1.2, 6.35, 32.21], [2.57, 8.11, 32.17], [-2.08, 8.19, 32.1], [1.68, 3.3, 32.13], [-2.19, 4.62, 31.88], [1.17, 9.67, 31.93], [1.37, 6.48, 31.77], [0.1, 2.84, 30.86], [-0.74, 8.35, 30.44], [-1.25, 11.36, 30.43], [-3.44, 7.88, 30.58], [4.58, 6.49, 30.23], [-0.08, 6.47, 30.41], [-3.38, 5.14, 30.37], [3.36, 8.23, 30.32], [-0.68, 4.55, 30.31], [0.32, 10.06, 30.11]], "relaxed_positions_A": [[-2.58, 6.7, 7.19], [-0.88, 8.52, 8.13], [-0.87, 11.57, 8.12], [-4.64, 6.7, 7.86], [-2.2, 10.05, 7.94], [1.35, 3.36, 9.6], [-3.72, 6.69, 9.77], [-1.14, 11.71, 11.31], [-1.14, 8.37, 11.31], [0.09, 3.36, 11.25], [-2.35, 6.7, 11.33], [-3.55, 6.69, 12.99], [1.18, 3.34, 12.99], [-1.18, 8.36, 14.66], [3.55, 5.02, 14.66], [0.0, 0.0, 14.66], [2.36, 3.34, 14.66], [1.18, 3.34, 16.33], [-3.55, 6.69, 16.33], [3.55, 5.02, 18.0], [-1.18, 8.36, 18.0], [0.0, 3.34, 18.0], [-2.36, 6.69, 18.0], [-3.55, 6.69, 19.67], [1.18, 3.34, 19.67], [-1.18, 8.36, 21.35], [3.55, 5.02, 21.35], [0.0, 0.0, 21.35], [2.36, 3.34, 21.35], [1.18, 3.34, 23.02], [-3.55, 6.69, 23.02], [3.56, 5.02, 24.45], [-1.15, 8.32, 24.54], [-0.09, 3.36, 24.66], [-2.44, 6.71, 24.77], [-3.56, 6.84, 26.53], [1.42, 3.22, 26.05], [-0.38, 8.03, 27.34], [-0.73, 11.64, 27.3], [4.51, 6.86, 28.09], [-1.7, 9.75, 27.3], [1.8, 4.75, 28.97], [2.15, 6.7, 7.19], [-0.88, 1.83, 8.13], [-0.87, 4.88, 8.12], [0.09, 6.7, 7.86], [-2.2, 3.36, 7.94], [1.35, 10.05, 9.6], [1.01, 6.69, 9.77], [-1.14, 5.02, 11.31], [-1.14, 1.69, 11.31], [0.09, 10.04, 11.25], [2.38, 6.7, 11.33], [1.18, 6.69, 12.99], [1.18, 10.03, 12.99], [3.55, 8.36, 14.66], [-1.18, 5.02, 14.66], [0.0, 6.69, 14.66], [-2.36, 3.34, 14.66], [1.18, 10.03, 16.33], [1.18, 6.69, 16.33], [-1.18, 5.02, 18.0], [3.55, 8.36, 18.0], [0.0, 10.03, 18.0], [2.36, 6.69, 18.0], [1.18, 6.69, 19.67], [1.18, 10.03, 19.67], [-1.18, 1.67, 21.35], [-1.18, 5.02, 21.35], [0.0, 6.69, 21.35], [-2.36, 3.34, 21.35], [1.18, 10.03, 23.02], [1.18, 6.69, 23.02], [-1.23, 5.06, 24.78], [3.46, 8.36, 24.78], [0.0, 10.02, 24.65], [2.32, 6.65, 24.73], [1.31, 6.15, 26.49], [1.57, 10.18, 26.17], [2.87, 8.31, 27.95], [-1.89, 4.83, 28.24], [0.14, 6.1, 28.27], [1.25, 9.72, 28.3], [-2.72, 8.56, 28.74], [-3.3, 6.39, 50.39], [2.58, 8.44, 50.18], [1.22, 9.91, 50.31], [1.97, 2.99, 50.25], [2.53, 4.81, 49.94], [-2.12, 4.84, 49.99], [3.37, 6.6, 50.24], [-2.11, 7.88, 49.78], [-0.71, 6.34, 49.83], [-0.87, 3.15, 49.81], [0.2, 12.98, 48.77], [1.26, 5.01, 48.44], [1.77, 8.05, 48.41], [-0.9, 11.23, 48.46], [0.59, 9.83, 48.34], [0.53, 3.1, 48.37], [-0.89, 8.47, 48.14], [-2.99, 4.9, 48.17], [-3.46, 7.92, 48.2], [0.19, 6.69, 48.05], [-0.89, 3.08, 46.87], [2.65, 5.03, 46.75], [4.03, 6.62, 46.78], [-1.22, 6.32, 46.58], [2.61, 8.14, 46.5], [-2.14, 8.15, 46.51], [1.68, 3.28, 46.46], [-2.18, 4.59, 46.25], [1.18, 9.69, 46.28], [1.38, 6.51, 46.18], [0.24, 2.91, 45.01], [-0.81, 8.37, 44.89], [-1.29, 11.4, 44.87], [-3.36, 7.84, 44.85], [-0.13, 13.16, 44.73], [-0.06, 6.48, 44.73], [-3.36, 5.11, 44.61], [3.44, 8.23, 44.6], [-0.81, 4.58, 44.58], [0.24, 10.04, 44.46], [1.37, 6.43, 43.26], [-2.17, 8.36, 43.2], [1.18, 3.27, 43.17], [1.69, 9.67, 43.0], [-2.12, 4.8, 42.93], [2.6, 4.8, 42.93], [-1.21, 6.63, 42.86], [2.65, 7.94, 42.66], [4.03, 6.34, 42.69], [-0.9, 9.87, 42.6], [0.24, 6.26, 41.4], [-3.44, 5.03, 41.29], [-2.96, 8.06, 41.26], [-0.89, 4.5, 41.25], [0.62, 3.13, 41.13], [0.54, 9.82, 41.13], [-0.89, 1.77, 41.01], [1.77, 4.9, 40.99], [1.29, 7.92, 40.97], [-4.49, 6.69, 40.86], [-0.89, 9.77, 39.66], [-2.08, 5.02, 39.6], [-0.71, 6.62, 39.57], [3.52, 6.32, 39.4], [-2.12, 8.15, 39.33], [2.6, 8.15, 39.33], [1.68, 9.97, 39.26], [2.56, 4.59, 39.06], [1.18, 2.99, 39.08], [-3.36, 6.53, 38.99], [0.24, 9.6, 37.8], [-0.81, 1.69, 37.68], [-1.29, 4.71, 37.66], [1.37, 7.84, 37.64], [-0.13, 6.48, 37.52], [-0.06, 13.17, 37.52], [1.37, 5.11, 37.4], [-1.29, 8.23, 37.39], [-0.81, 11.27, 37.37], [0.24, 3.35, 37.25], [-3.35, 6.43, 36.05], [2.56, 8.36, 35.99], [1.18, 9.96, 35.96], [1.69, 2.98, 35.79], [2.6, 4.8, 35.72], [-2.13, 4.8, 35.72], [3.52, 6.63, 35.65], [-2.08, 7.94, 35.45], [-0.7, 6.34, 35.48], [-0.9, 3.18, 35.39], [0.23, 12.95, 34.18], [1.3, 5.04, 34.08], [1.74, 8.03, 34.08], [-0.89, 11.17, 34.05], [0.62, 9.82, 33.93], [0.56, 3.13, 33.96], [-0.89, 8.46, 33.81], [-2.96, 4.9, 33.8], [-3.43, 7.92, 33.76], [0.22, 6.68, 33.66], [-0.94, 3.05, 32.55], [2.67, 5.0, 32.38], [4.01, 6.59, 32.35], [-1.21, 6.34, 32.18], [2.57, 8.11, 32.14], [-2.09, 8.18, 32.09], [1.68, 3.29, 32.11], [-2.21, 4.61, 31.85], [1.15, 9.67, 31.91], [1.36, 6.49, 31.75], [0.1, 2.85, 30.83], [-0.76, 8.35, 30.41], [-1.28, 11.37, 30.39], [-3.46, 7.87, 30.57], [4.56, 6.49, 30.22], [-0.1, 6.48, 30.38], [-3.38, 5.13, 30.31], [3.35, 8.24, 30.29], [-0.68, 4.54, 30.26], [0.29, 10.06, 30.08]], "largest_force_eV_per_A": 0.078}, "notes_on_the_results": {"warnings": ["Ag₂O's bare levels, and so the dipole, are those of its partly filled plane, and may be far from a real surface's. So may the line-up, where the crystals hardly bond.", "In the slab of Sc₂O₃, the elements' potentials have shifted from the bulk's by amounts that differ by 0.38 eV, and their mean places its edges.", "The joined cell has rearranged, moving an atom of Ag in Ag₂O by 2.3 Å, and another search could end elsewhere.", "Alone, the slab of Ag₂O has rearranged, moving an atom of Ag by 2.3 Å. Its bare levels are that slab's, and the work is measured against it."]}, "run_times": ["structure search with the learned potential PET-MAD and D3 (204 atoms): 558 s on 16 vCPUs (AMD EPYC).", "r²SCAN+rVV10 potentials and edges of a bulk crystal in our DFT code, 2 runs (6 to 40 atoms): 4 to 10 s each on 16 vCPUs (AMD EPYC, Intel Xeon).", "HSE06 band edges of a bulk crystal in our DFT code (6 atoms): 6 s on 16 vCPUs (AMD EPYC).", "HSE06 band edges of a bulk crystal in our DFT code (40 atoms): 41 s on 60 vCPUs (AMD EPYC).", "r²SCAN+rVV10 relaxation of a slab in our DFT code, 5 runs (84 to 204 atoms): 77 to 1,145 s each on 16 vCPUs (Intel Xeon).", "r²SCAN+rVV10 single point of a slab in our DFT code, 2 runs (204 atoms): 413 to 537 s each on 60 vCPUs (Intel Xeon).", "r²SCAN+rVV10 single point of a slab in our DFT code, 3 runs (84 to 120 atoms): 119 to 188 s each on 16 vCPUs (Intel Xeon)."]}